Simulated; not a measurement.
{"formula": "Cu6In", "space_group": "R-3", "property": "orbital make-up of the electronic states", "method": {"name": "r²SCAN, with Löwdin's projections of the states", "program": "our DFT code", "known_error": "In our tests on 61 crystals, our DFT code and VASP agreed within 0.05 eV on a centre and 1 point on a share nine times in ten, but another choice of orbitals often changes a share by 10 to 60% of itself, and typically moves a centre by 0.1 eV, or by 0.3 for an early metal's d and 0.7 for a metal's p."}, "notes": ["Our DFT code projects the states on free atoms' orbitals, made orthogonal by Löwdin's method, and our own script averages over energy, so counts and shares are approximate.", "A shell's centre is the mean energy of the middle 80% of its filled states, over all its element's atoms, and its marks are the means around their 10% and 90% points. Its count includes its share of the bonds, so a formally empty shell has one too.", "Energies are from the Fermi level, and states are counted down to −12 eV, or −17 for In 5s and In 5p. A shell may have gaps between its marks, so its centre is a mean and needn't be a level. Weight in a distant band can pull a mark far out, and the centre too.", "Densities of states are of both spins, and are converged to about 5%, except beside narrow peaks and in dips. Those at the Fermi level are averaged over about 0.1 eV, so beside a steep edge they take in its tail.", "These states are calculated without spin–orbit coupling, which would split In 5p."], "caution": "Some of these results are doubtful; see the notes after them.", "structure": {"cell": {"a": 10.916, "c": 2.637}, "sites": [["Cu", "18f", 0.0562, 0.2512, 0.5959], ["In", "3a", 0, 0, 0]], "relaxed_in": "r²SCAN", "starting_structure": "a guess, made by putting other elements into a known structure and scaling its cell"}, "values": {"filled_shells": {"Cu 3d": {"electrons_per_atom": 9.8, "centre_eV": -2.99, "lower_mark_eV": -4.4, "upper_mark_eV": -1.9}, "In 5s": {"electrons_per_atom": 1.1, "centre_eV": -6.83, "lower_mark_eV": -10.0, "upper_mark_eV": -1.4}, "In 5p": {"electrons_per_atom": 2.8, "centre_eV": -4.22, "lower_mark_eV": -8.0, "upper_mark_eV": -0.7}}, "states_at_the_fermi_level_per_eV_per_atom": 0.31, "mean_states_per_eV_per_atom_in_ranges_from_the_fermi_level": {"−1.5 to 0 eV": 0.38, "−0.3 to 0 eV": 0.32, "0 to 0.3 eV": 0.28, "0 to 1.5 eV": 0.25}, "shares_at_the_fermi_level_percent": {"Cu 3d": 29, "In 5p": 21, "In 5s": 4, "the rest": 46}, "states_at_the_fermi_level_per_eV_per_atom_of_its_element": {"Cu 3d": 0.11, "In 5s": 0.093, "In 5p": 0.46}}, "ground_state": {"method": "r²SCAN", "program": "our DFT code", "energy_above_hull_meV_per_atom": 107, "magnetic_order": "none"}, "notes_on_the_results": {"notes": ["Within 1.5 eV of the Fermi level the density of states, per eV and atom and averaged over about 0.1 eV, is highest (0.57) at the lower end of that range. Within 1.5 eV of the Fermi level it is lowest (0.21) at the upper end of that range.", "The rest of the states lies in shells that aren't named, such as most elements' outer s, or in no orbital, as between the atoms. At the Fermi level it is so large that the named shells are a poor description. Most metals' empty p shells aren't projected on, so their neighbours' counts and shares take in part of that weight."]}, "run_times": {"this_property": ["Our DFT code, r²SCAN single point with density of states (7 atoms, 14×14×14 k-mesh, 26×26×26 k-mesh for the density of states): 70 s on 16 vCPUs (AMD EPYC)."]}}